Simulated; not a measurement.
{"reaction": "MoF6 + cyclo[NHSiH2NHSiH2] → Mo(cyclo[NSiH2NHSiH2])F5 + HF", "site": "cyclo[NHSiH2NHSiH2] stands for a silazane ring of two Si. The surface is silicon nitride.", "what": "Exchange. It breaks Mo–F and H–N, and makes Mo–N and H–F.", "about": "In area-selective deposition, unwanted growth often starts at a few sites or flaws of the surface that should stay bare. This is one first reaction at such a site, of a precursor, a fragment of one, an inhibitor, a co-reactant or a by-product. The second reactant is a small molecule that stands for one site of a surface, and its other groups only cap the bonds that would go on into the solid. It's free in the gas, so it lacks the solid's stiffness, crowding and neighbouring sites, and a cap that bends round and binds can set a value or a trend. Each molecule is taken as a monomer, though some dimerise, as many of Al's do. The entropies and rates are those of two free molecules, so they don't give a chance of sticking to a surface. The reaction was listed by rule, so the same pair may react faster in another way, and its molecules may never have been made. A complex may be held by a cap, and needn't be the lowest. Formulas show which atoms were joined at the start, and no multiple bonds.", "method": {"program": "PySCF 2.15.1, in Gaussian basis sets with density fitting. Elements beyond Kr have scalar-relativistic core potentials, and lighter ones no relativity.", "search": "The learned potential OrbMol-v2 searched each molecule's shapes, conformers and spins. It sought the path from random guesses with the bonds half made, and by drawing the free molecules together, and followed each saddle down on both sides. Isomers of one complex are taken to interconvert freely.", "structures": "The lowest few forms of each molecule and the lowest path's saddles were relaxed in ωB97X-D3(BJ), in def2-TZVP with def2-SVP on C and H. So were that path's intermediates, and the reactants' complex and the deepest one where the potential binds them by over 34 kJ/mol, in one whole spin. That functional also gave the harmonic vibrations (by finite differences), the dipoles, the Mayer bond orders and the Hirshfeld charges, whose free atoms are spherical, spin-restricted Hartree–Fock ones.", "energies": "Single points on those structures in def2-TZVPD, with no counterpoise correction. ωB97M-V is the main method, and each molecule has the spin that is lowest in it. Open shells are unrestricted, and so is a singlet saddle, pair's complex or molecule with a partly filled d shell, where ωB97X-D3(BJ) finds that lower. Those states were tested for stability only in that functional, from which the others start. The d⁰ molecules of Cr, Ru and Os were tested too, unless a doubt says otherwise, but are taken as open shells only where all four functionals prefer that by 8 kJ/mol or more, since exact exchange favours it. Other singlet molecules are restricted and untested. r²SCAN has no exact exchange, and usually puts barriers too low. Spin–orbit coupling is left out, but for the levels of free O, OH and halogen atoms, which are from separate first-order PBE0 runs in our DFT code.", "CCSD(T)": "On restricted Hartree–Fock orbitals with a frozen core, in def2-TZVPP, plus MP2's change on going to def2-QZVPP. It isn't extrapolated to a complete basis. Transition metals' outer s and p shells, and the d shells of Ga to Br and In to I, are correlated in these valence bases with no counterpoise correction, which overbinds their saddles and complexes (by up to 26 kJ/mol, or 39%, in a few tests in MP2).", "thermal_terms": "Ideal gases at 1 bar, of rigid rotors with unscaled harmonic vibrations, each in one conformer. The entropy of modes under about 100 cm⁻¹ is damped by Grimme's formula. All the methods share these terms.", "rates": "Transition-state theory from the free reactants over each saddle, with Eckart's tunnelling. That is in series with their meeting, as hard spheres 5 Å across, and with the products' parting, by detailed balance with such a meeting (or for a single product, with its falling apart at kT/h). They're forward rates, in the limit of high pressure, with any complex in a steady state. An error of 10 kJ/mol changes one eightfold at 300 °C. The shared entropies' error can be tenfold too, and isn't in the spread."}, "known_errors": ["Against measurements on small molecules, ωB97M-V missed three of our five marks. Its reaction enthalpies are off by 7 kJ/mol on average (8%) in 27 cases with no transition metal, which passed, and by 20 (24%) in 14 with one, which missed. Its 16 rates of abstraction are off threefold on average, which passed. Its 12 other rates are off twentyfold, and their changes between like cases by 106%, which missed. The worst are its only two of transition metals: Ti(NMe2)4 with NH3 is ten million times too slow, for no known reason, and Fe(CO)4 with H2, which changes spin, 20,000 times too fast. Its 20 activation energies are off by 7 kJ/mol (42%), which missed. In that order CCSD(T), which lacks that Ti case, is off by 6%, 16%, elevenfold, eightfold and 21%. Four more cases have no calculated rate. Nearly all the rates are of silanes and germanes, and none is of Mo, W, Ru, Rh or Ir, nor of an exchange between centres, a silylation, an addition to an oxo or a transfer of O.", "In 47 random cases with a rate, most of them small, a separate search from other random starts gave one over ten times higher in 1 (2%), by 300,000 times, and over ten times lower in 2.", "DFT refines only the potential's lowest saddle for a stage, unless that fails. ", "No site's model was checked against a measurement on a surface. So a small difference between two sites may be chance."], "molecules": {"MoF6": {"spin": "singlet", "reacting_bonds": ["Mo–F 1.82 Å, order 0.97"], "charges_e": ["Mo +1.15"], "dipole_D": 0.0, "symmetry_number": 24}, "cyclo[NHSiH2NHSiH2]": {"spin": "singlet", "reacting_bonds": ["H–N 1.00 Å, order 0.96"], "dipole_D": 0.0, "symmetry_number": 4}, "Mo(cyclo[NSiH2NHSiH2])F5": {"spin": "singlet", "reacting_bonds": ["Mo–N 1.85 Å, order 1.27"], "charges_e": ["Mo +1.07"], "dipole_D": 6.85, "symmetry_number": 1}, "HF": {"spin": "singlet", "reacting_bonds": ["H–F 0.93 Å, order 0.97"], "dipole_D": 1.9, "symmetry_number": 1}}, "reaction_enthalpy_at_298_K_kJ_mol": {"ωB97M-V": 2.8, "PW6B95-D3(BJ)": -7.6, "PBE0-D3(BJ)": -4.6, "r²SCAN-D4": 13.1, "CCSD(T)": -20.0, "range": "33.1 kJ/mol, 344% of their mean size", "signs": "differ"}, "of_which_zero_point_kJ_mol": -6.6, "reaction_entropy_at_298_K_J_mol_K": -3.4, "ωB97M-V_reaction_free_energy_at_1_bar_kJ_mol": {"100 °C": 4.9, "200 °C": 6.2, "300 °C": 7.5, "400 °C": 8.9}, "paths": [{"whole_spin": "singlet", "tries": 128, "path": "The lowest found. A lower one may exist.", "stages": [{"saddle_between": "the reactants' complex and the products' complex, by descents on the potential, whose saddle is like this one", "imaginary_mode_cm-1": "369i", "enthalpy_over_the_free_reactants_at_298_K_kJ_mol": {"ωB97M-V": 57.7, "PW6B95-D3(BJ)": 55.6, "PBE0-D3(BJ)": 55.0, "r²SCAN-D4": 53.9, "range": "3.8 kJ/mol, 7% of their mean size", "signs": "agree"}, "of_which_zero_point_kJ_mol": -0.4, "entropy_at_298_K_J_mol_K": -169.8, "parting": ["Mo–F 2.32 Å, order 0.46", "H–N 1.39 Å, order 0.25"], "forming": ["Mo–N 2.03 Å, order 0.87", "H–F 1.06 Å, order 0.66"], "charge_on_the_first_reactants_atoms_e": -0.08, "structure_Å": "Mo 0.00 0.00 0.00; F -1.53 -0.93 -0.38; F 0.05 -1.16 1.43; F 0.35 -0.74 -1.66; F 0.54 1.53 -0.86; F -1.21 1.14 0.76; F 1.08 1.17 1.69; N 3.93 -1.47 -0.70; H 4.77 -1.92 -1.02; Si 2.71 -1.93 0.42; H 3.15 -2.17 1.81; H 1.80 -3.02 -0.01; N 1.99 -0.32 0.18; H 1.82 0.57 1.24; Si 3.23 0.08 -1.04; H 4.03 1.25 -0.62; H 2.72 0.28 -2.40"}], "lowest_complexes_found": [{"what": "the reactants' complex", "enthalpy_over_the_free_reactants_at_298_K_kJ_mol": {"ωB97M-V": -36.5, "PW6B95-D3(BJ)": -39.4, "PBE0-D3(BJ)": -30.8, "r²SCAN-D4": -33.0, "range": "8.6 kJ/mol, 25% of their mean size", "signs": "agree"}, "entropy_at_298_K_J_mol_K": -170.3, "parting": ["Mo–F 1.86 Å, order 0.94", "H–N 1.02 Å, order 0.89"], "forming": ["Mo–N 2.23 Å, order 0.62", "H–F 2.12 Å, order 0.00"], "charge_on_the_first_reactants_atoms_e": -0.2}]}], "rates": {"°C": [100, 200, 300, 400], "log10_rate_constant_cm3_per_molecule_and_s": {"ωB97M-V": [-23.4, -21.6, -20.3, -19.5], "PW6B95-D3(BJ)": [-23.1, -21.3, -20.1, -19.3], "PBE0-D3(BJ)": [-23.0, -21.3, -20.1, -19.3], "r²SCAN-D4": [-22.8, -21.1, -20.0, -19.2], "range": [0.6, 0.5, 0.3, 0.3]}, "ωB97M-V_log10_chance_per_collision": [-13.8, -12.1, -10.9, -10.0], "ωB97M-V_limited_at_300_°C_by": "a saddle", "ωB97M-V_tunnelling_factor_at_the_highest_saddle": [1.1, 1.1, 1.0, 1.0]}, "doubts": ["Some of these results are doubtful; see the notes after them."], "notes_on_the_results": {"doubts": ["cyclo[NHSiH2NHSiH2] has an imaginary mode, of 164i cm⁻¹, which is counted as real. A lower structure may lie near."]}, "run_times": ["search over shapes, conformers and spins, with the learned potential OrbMol-v2, 4 runs (2 to 15 atoms): 12 to 65 s each on 4 vCPUs (AMD EPYC).", "ωB97X-D3(BJ) relaxations and vibrations, and single points in four functionals, in PySCF, 2 runs (7 to 10 atoms): 187 to 222 s each on 8 vCPUs (AMD EPYC, Intel Xeon).", "ωB97X-D3(BJ) relaxations and vibrations, and single points in four functionals, in PySCF (15 atoms): 1,640 s on 16 vCPUs (Intel Xeon).", "ωB97X-D3(BJ) relaxations and vibrations, and single points in four functionals, in PySCF (2 atoms): 10 s on 4 vCPUs (AMD EPYC).", "search for a reaction's path, with the learned potential OrbMol-v2, 2 runs (17 atoms): 316 to 381 s each on 16 vCPUs (AMD EPYC, Intel Xeon).", "ωB97X-D3(BJ) saddle search and vibrations, and single points in four functionals, in PySCF (17 atoms): 1,350 s on 16 vCPUs (AMD EPYC).", "ωB97X-D3(BJ) relaxation of a complex, its vibrations, and single points in four functionals, in PySCF (17 atoms): 3,104 s on 16 vCPUs (AMD EPYC).", "CCSD(T) in a triple-zeta basis, and MP2 in that and a quadruple-zeta one, in PySCF (7 atoms): 585 s on 16 vCPUs (AMD EPYC).", "CCSD(T) in a triple-zeta basis, and MP2 in that and a quadruple-zeta one, in PySCF (10 atoms): 264 s on 8 vCPUs (AMD EPYC).", "CCSD(T) in a triple-zeta basis, and MP2 in that and a quadruple-zeta one, in PySCF (15 atoms): 8,234 s on 32 vCPUs (AMD EPYC).", "CCSD(T) in a triple-zeta basis, and MP2 in that and a quadruple-zeta one, in PySCF (2 atoms): 4 s on 4 vCPUs (AMD EPYC)."]}